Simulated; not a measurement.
{"material": "F-43m CdSe(110) on Cc Cu₂SiSe₃(010)", "family": "junctions of semiconductors and insulators", "design": {"substrate": "Cu2SiSe3", "film": "CdSe F-43m", "fit": 1}, "method": "One abrupt interface between two stoichiometric slabs in vacuum, at 0 K, with the film strained to the substrate. Indices are on the axes of each space group's standard setting. Each crystal was relaxed beforehand in r²SCAN+rVV10 in VASP. The learned potential PET-MAD ranked its faces and endings, and with D3 chose the arrangement, and but for magnetic metals and some other magnets set the film's thinning and inner displacements and each slab's far face, which DFT holds as they are. r²SCAN+rVV10 in our DFT code (PAW, 480 eV, dipole correction) relaxed up to 6 Å on each side of the interface, and the same atoms of each slab alone, for up to three pairs of endings. The values are those of the pair with the highest work of separation less the cost of its two cuts, which is the potential's less what the bare slabs gain in DFT. Band edges are those of the unstrained bulk crystals in HSE06, plus any spin–orbit shift from r²SCAN in VASP, lined up by the atoms' potentials in each slab's middle, and followed to the interface along any field there.", "check_against_measurements": {"summary": "The valence offsets were compared with published measurements on 103 pairs, whatever face was measured, and the conduction offsets on 40, many of them derived from measured gaps. They were 0.91 and 0.93 eV off (root mean square). Half of the valence offsets were within 0.38 eV, but 19 missed by over 1 eV, and the worst by 3.9 eV. Sorted afterwards, those with a face that is said to be made neutral by a partly filled plane, or with a warning of a field, did no better than predicting no change, and those with a gap of over 6 eV were about 1.2 eV off. The work and the dipole are unchecked. About a fifth of the library was added after this comparison: most of its magnets, ordered alloys and semimetals, every crystal of over 24 atoms, and those with Pr, Nd or a noble gas.", "properties": {"valence offset": {"bar": "missed, with a mean error in a change of 0.92 eV, against a bar of 0.35 and 1.76 for predicting no change", "least_change_taken_as_resolved": "0.95 eV"}, "conduction offset": {"bar": "missed, with a mean error in a change of 0.70 eV, against a bar of 0.35 and 1.42 for predicting no change", "least_change_taken_as_resolved": "0.95 eV"}}}, "known_limit": "Our DFT code often warns that a k-mesh, which is shifted off Γ, lacks the crystal's symmetry. For 107 bulk crystals with that warning, the HSE06 gaps were within 0.1 eV of VASP's. Its effect on the slabs is untested.", "warnings": ["Nothing tests how far the two crystals would react in time, or whether this interface could be grown. Other faces, endings or oxygen contents can give very different values."], "caution": "Some of these results are doubtful; see the notes after them.", "substrate": {"formula": "Cu2SiSe3", "space_group": "Cc", "lattice_lengths_A": [6.653, 11.686, 6.659], "face": "(010)", "cells_in_the_ending": 1, "outer_planes_before_relaxing": "CuSiSe₂, Cu₂Se₂ at 2.0 Å", "on_the_relaxed_bare_face": "each element's outermost atom lies at a depth of 0.0 Å for Se, 1.0 Å for Cu and 1.0 Å for Si", "hse06_gap_eV": 1.41, "r2scan_rvv10_gap_without_spin_orbit_coupling_eV": 0.71, "spin_orbit_coupling_included": true, "bare_ionisation_energy_eV": 5.6, "bare_electron_affinity_eV": 4.18}, "film": {"formula": "CdSe", "space_group": "F-43m", "lattice_lengths_A": [6.111, 6.111, 6.111], "face": "(110)", "cells_in_the_ending": 1, "outer_planes_before_relaxing": "CdSe, CdSe at 2.2 Å", "on_the_relaxed_bare_face": "each element's outermost atom lies at a depth of 0.0 Å for Se and 0.7 Å for Cd", "note": "The lattice lengths are the unstrained crystal's, and the bare levels the strained film's.", "hse06_gap_eV": 1.39, "r2scan_rvv10_gap_without_spin_orbit_coupling_eV": 1.01, "spin_orbit_coupling_included": true, "bare_ionisation_energy_eV": 6.19, "bare_electron_affinity_eV": 4.8}, "fit": "3 cells of CdSe(110) on 2 of Cu₂SiSe₃(010), with [1-1-2] along [101], in 84.1 Å² and 162 atoms; the film is strained by +4.0% and +2.0% in the plane and −2.8% along its normal", "values": {"valence_offset_eV": -0.95, "conduction_offset_eV": -0.98, "work_of_separation_J_per_m2": 0.36, "shortest_distance_across_A": 2.38, "interface_dipole_eV": -0.36, "alignment": "staggered (type II), with the lower conduction edge in CdSe and the higher valence edge in Cu₂SiSe₃"}, "standard_errors": {"valence_offset_eV": 0.2, "conduction_offset_eV": 0.2, "interface_dipole_eV": 0.2}, "definitions": {"valence_offset_eV": "The film's valence edge less the substrate's.", "conduction_offset_eV": "The film's conduction edge less the substrate's.", "work_of_separation_J_per_m2": "The energy to part the interface into two relaxed slabs, with the film still strained.", "shortest_distance_across_A": "The shortest distance between an atom of the substrate and one of the film.", "interface_dipole_eV": "How far joining raises the film's levels against the substrate's, from where a common vacuum level puts them.", "standard_errors": "Rough allowances for tied endings, a field in a slab, charge in r²SCAN's bands or a semimetal's gap on the k-mesh. They aren't statistical, and leave out the method's own error."}, "search": ["the learned potential PET-MAD, with D3's dispersion, relaxed 32 placings, and has a work of separation of 0.41 J/m² for this one", "Cu₂SiSe₃ ends, before relaxing and in one cell of its face, in CuSiSe₂, Cu₂Se₂ at 2.0 Å", "CdSe ends, before relaxing and in one cell of its face, in CdSe, CdSe at 2.2 Å"], "other_endings": [], "bonding": "shortest distance across 2.38 Å (Se–Si, the film's atom first); contacts within 1.17 times their covalent radii and 0.7 Å of both atoms' shortest: Se–Si 2.4 per nm² at 2.38–2.41 Å, Cd–Se 4.8 per nm² at 2.65–3.01 Å, Cd–Cu 2.4 per nm² at 2.71–3.13 Å", "structure": {"cell_A": [[-4.545, 6.317, 0.0], [-8.761, -6.317, 0.0], [0.0, 0.0, 60.48]], "symbols": "Se Se Si Cu Se Cu Cu Se Cu Si Se Se Se Se Si Cu Se Cu Cu Se Cu Si Se Se Se Se Si Cu Se Cu Cu Se Cu Si Se Se Se Se Si Cu Se Cu Cu Se Cu Si Se Se Se Se Si Cu Se Cu Cu Se Cu Si Se Se Se Se Si Cu Se Cu Cu Se Cu Si Se Se Se Se Si Cu Se Cu Cu Se Cu Si Se Se Se Se Si Cu Se Cu Cu Se Cu Si Se Se Cd Se Cd Se Cd Se Cd Se Cd Se Cd Se Cd Se Cd Se Cd Se Cd Se Cd Se Cd Se Cd Se Cd Se Cd Se Cd Se Cd Se Cd Se Cd Se Cd Se Cd Se Cd Se Cd Se Cd Se Cd Se Cd Se Cd Se Cd Se Cd Se Cd Se Cd Se Cd Se Cd Se", "substrate_atoms": 96, "positions_from_the_learned_potential_A": [[-10.94, -0.91, 7.75], [-8.69, -3.88, 7.91], [-10.57, -2.92, 8.6], [-12.74, 0.26, 8.75], [-3.25, 2.3, 9.9], [-10.05, -0.16, 9.85], [-5.55, 3.07, 9.99], [-7.69, -0.82, 10.12], [-2.29, 3.16, 11.91], [-4.44, 6.16, 11.94], [-11.03, -0.76, 11.96], [-8.75, -4.07, 12.02], [-7.71, -0.91, 13.86], [-3.3, 2.39, 13.93], [-5.47, 3.01, 13.93], [-9.98, -0.0, 13.96], [-8.72, -3.96, 15.77], [-13.25, -0.02, 15.81], [-10.98, -3.18, 15.92], [-10.99, -0.8, 15.96], [-5.6, 3.16, 17.77], [-9.85, -0.15, 17.79], [-7.68, -0.77, 17.8], [-3.33, 2.25, 17.86], [-11.03, -0.91, 19.71], [-8.74, -3.93, 19.77], [-10.91, -3.31, 19.78], [-4.54, 6.31, 19.8], [-3.29, 2.36, 21.61], [-9.92, -0.02, 21.65], [-5.54, 3.14, 21.76], [-7.67, -0.8, 21.8], [-2.27, 3.16, 23.61], [-13.18, -0.15, 23.64], [-11.01, -0.77, 23.64], [-8.76, -4.07, 23.71], [-7.67, -0.88, 25.56], [-3.34, 2.34, 25.6], [-5.49, 3.0, 25.62], [-9.95, 0.04, 25.61], [-8.81, -3.9, 27.36], [-13.07, 0.1, 27.11], [-2.43, 3.02, 27.72], [-10.99, -0.9, 27.52], [-4.8, 3.16, 28.83], [-10.13, 0.03, 29.39], [-7.93, -0.43, 29.46], [-2.93, 2.12, 29.88], [-4.29, -0.91, 7.75], [-6.58, 2.44, 7.91], [-8.46, 3.4, 8.6], [-6.09, 0.26, 8.75], [-9.91, 2.3, 9.9], [-3.4, -0.16, 9.85], [-7.66, -3.24, 9.99], [-5.58, 5.5, 10.12], [-4.4, -3.16, 11.91], [-6.55, -0.16, 11.94], [-4.37, -0.76, 11.96], [-6.65, 2.24, 12.02], [-5.6, 5.4, 13.86], [-9.96, 2.39, 13.93], [-7.58, -3.31, 13.93], [-3.33, -0.0, 13.96], [-6.61, 2.36, 15.77], [-6.6, -0.02, 15.81], [-8.87, 3.14, 15.92], [-4.34, -0.8, 15.96], [-7.71, -3.16, 17.77], [-3.2, -0.15, 17.79], [-5.58, 5.54, 17.8], [-9.98, 2.25, 17.86], [-4.38, -0.91, 19.71], [-6.63, 2.39, 19.77], [-8.8, 3.01, 19.78], [-6.65, -0.0, 19.8], [-9.94, 2.36, 21.61], [-3.27, -0.02, 21.65], [-7.65, -3.18, 21.76], [-5.56, 5.52, 21.8], [-8.93, 3.16, 23.61], [-6.53, -0.15, 23.64], [-4.36, -0.77, 23.64], [-6.65, 2.25, 23.71], [-5.69, 5.39, 25.46], [-9.95, 2.42, 25.63], [-7.58, -3.28, 25.6], [-3.51, -0.05, 25.79], [-6.58, 2.31, 27.47], [-6.49, -0.12, 27.56], [-8.88, 3.09, 27.7], [-4.24, -0.87, 27.93], [-7.54, -2.67, 28.92], [-2.81, -0.17, 29.6], [-5.2, 5.56, 29.15], [-5.66, -3.98, 29.56], [-4.67, 4.32, 52.04], [-2.34, -0.82, 52.73], [-2.37, 0.71, 50.6], [-8.93, -4.09, 50.47], [-4.65, 3.87, 48.35], [-2.33, -0.92, 48.43], [-2.38, 0.68, 46.3], [-8.93, -4.12, 46.3], [-4.65, 3.83, 44.2], [-2.33, -0.96, 44.2], [-2.38, 0.68, 42.1], [-8.93, -4.12, 42.1], [-4.65, 3.83, 40.0], [-2.33, -0.96, 40.0], [-2.38, 0.68, 37.9], [-8.93, -4.12, 37.9], [-4.66, 3.91, 35.86], [-2.34, -0.87, 35.7], [-2.48, 0.82, 33.62], [-8.9, -4.15, 33.53], [-4.67, 4.05, 31.46], [-2.69, -1.16, 31.74], [-4.56, -2.0, 52.04], [-6.77, -0.82, 52.73], [-6.81, 0.71, 50.6], [-4.6, 2.23, 50.47], [-4.54, -2.45, 48.35], [-6.76, -0.92, 48.43], [-6.81, 0.68, 46.3], [-4.6, 2.19, 46.3], [-4.54, -2.48, 44.2], [-6.77, -0.96, 44.2], [-6.81, 0.68, 42.1], [-4.6, 2.19, 42.1], [-4.54, -2.48, 40.0], [-6.77, -0.96, 40.0], [-6.81, 0.68, 37.9], [-4.6, 2.19, 37.9], [-4.49, -2.46, 35.83], [-6.75, -1.07, 35.93], [-6.51, 0.66, 33.96], [-4.56, 2.47, 33.61], [-4.66, -3.05, 31.87], [-6.18, -0.99, 32.03], [-9.0, -2.0, 52.04], [-11.21, -0.82, 52.73], [-11.24, 0.71, 50.6], [-9.04, 2.23, 50.47], [-8.97, -2.45, 48.35], [-11.2, -0.92, 48.43], [-11.25, 0.68, 46.3], [-9.04, 2.19, 46.3], [-8.98, -2.48, 44.2], [-11.2, -0.96, 44.2], [-11.25, 0.68, 42.1], [-9.04, 2.19, 42.1], [-8.98, -2.48, 40.0], [-11.2, -0.96, 40.0], [-11.25, 0.68, 37.9], [-9.04, 2.19, 37.9], [-8.97, -2.57, 35.75], [-11.17, -0.99, 35.77], [-11.23, 0.67, 33.7], [-8.88, 1.89, 33.99], [-8.5, -2.07, 31.91], [-10.92, -0.91, 31.44]], "relaxed_positions_A": [[-10.94, -0.91, 7.75], [-8.69, -3.88, 7.91], [-10.57, -2.92, 8.6], [-12.74, 0.26, 8.75], [-3.25, 2.3, 9.9], [-10.05, -0.16, 9.85], [-5.55, 3.07, 9.99], [-7.69, -0.82, 10.12], [-2.29, 3.16, 11.91], [-4.44, 6.16, 11.94], [-11.03, -0.76, 11.96], [-8.75, -4.07, 12.02], [-7.71, -0.91, 13.86], [-3.3, 2.39, 13.93], [-5.47, 3.01, 13.93], [-9.98, -0.0, 13.96], [-8.72, -3.96, 15.77], [-13.25, -0.02, 15.81], [-10.98, -3.18, 15.92], [-10.99, -0.8, 15.96], [-5.6, 3.16, 17.77], [-9.85, -0.15, 17.79], [-7.68, -0.77, 17.8], [-3.33, 2.25, 17.86], [-11.03, -0.91, 19.71], [-8.74, -3.93, 19.77], [-10.91, -3.31, 19.78], [-4.54, 6.31, 19.8], [-3.29, 2.36, 21.61], [-9.92, -0.02, 21.65], [-5.54, 3.14, 21.76], [-7.67, -0.8, 21.8], [-2.27, 3.16, 23.61], [-13.18, -0.15, 23.64], [-11.01, -0.77, 23.64], [-8.76, -4.07, 23.71], [-7.65, -0.89, 25.57], [-3.32, 2.35, 25.62], [-5.48, 2.99, 25.62], [-9.9, 0.04, 25.59], [-8.81, -3.9, 27.38], [-13.1, 0.09, 27.14], [-2.4, 3.07, 27.72], [-10.97, -0.86, 27.51], [-4.78, 3.22, 28.85], [-10.1, 0.04, 29.39], [-7.89, -0.44, 29.51], [-2.92, 2.14, 29.87], [-4.29, -0.91, 7.75], [-6.58, 2.44, 7.91], [-8.46, 3.4, 8.6], [-6.09, 0.26, 8.75], [-9.91, 2.3, 9.9], [-3.4, -0.16, 9.85], [-7.66, -3.24, 9.99], [-5.58, 5.5, 10.12], [-4.4, -3.16, 11.91], [-6.55, -0.16, 11.94], [-4.37, -0.76, 11.96], [-6.65, 2.24, 12.02], [-5.6, 5.4, 13.86], [-9.96, 2.39, 13.93], [-7.58, -3.31, 13.93], [-3.33, -0.0, 13.96], [-6.61, 2.36, 15.77], [-6.6, -0.02, 15.81], [-8.87, 3.14, 15.92], [-4.34, -0.8, 15.96], [-7.71, -3.16, 17.77], [-3.2, -0.15, 17.79], [-5.58, 5.54, 17.8], [-9.98, 2.25, 17.86], [-4.38, -0.91, 19.71], [-6.63, 2.39, 19.77], [-8.8, 3.01, 19.78], [-6.65, -0.0, 19.8], [-9.94, 2.36, 21.61], [-3.27, -0.02, 21.65], [-7.65, -3.18, 21.76], [-5.56, 5.52, 21.8], [-8.93, 3.16, 23.61], [-6.53, -0.15, 23.64], [-4.36, -0.77, 23.64], [-6.65, 2.25, 23.71], [-5.68, 5.39, 25.47], [-9.93, 2.42, 25.64], [-7.57, -3.29, 25.6], [-3.44, -0.05, 25.77], [-6.57, 2.34, 27.51], [-6.52, -0.08, 27.56], [-8.86, 3.12, 27.68], [-4.25, -0.84, 27.91], [-7.55, -2.67, 28.95], [-2.82, -0.17, 29.59], [-5.19, 5.62, 29.19], [-5.64, -3.97, 29.56], [-4.68, 4.34, 52.04], [-2.35, -0.8, 52.74], [-2.38, 0.73, 50.6], [-8.94, -4.07, 50.48], [-4.66, 3.89, 48.35], [-2.34, -0.91, 48.44], [-2.39, 0.69, 46.31], [-8.94, -4.1, 46.31], [-4.66, 3.85, 44.21], [-2.34, -0.95, 44.21], [-2.39, 0.69, 42.11], [-8.94, -4.1, 42.11], [-4.66, 3.85, 40.0], [-2.34, -0.95, 40.0], [-2.39, 0.69, 37.9], [-8.94, -4.1, 37.9], [-4.67, 3.93, 35.86], [-2.35, -0.87, 35.73], [-2.49, 0.8, 33.61], [-8.92, -4.18, 33.56], [-4.68, 4.01, 31.43], [-2.71, -1.18, 31.74], [-4.57, -1.98, 52.04], [-6.78, -0.8, 52.74], [-6.82, 0.73, 50.6], [-4.61, 2.24, 50.48], [-4.55, -2.43, 48.35], [-6.77, -0.91, 48.44], [-6.82, 0.69, 46.31], [-4.61, 2.21, 46.31], [-4.55, -2.46, 44.21], [-6.78, -0.95, 44.21], [-6.82, 0.69, 42.11], [-4.61, 2.21, 42.11], [-4.55, -2.46, 40.0], [-6.78, -0.95, 40.0], [-6.82, 0.69, 37.9], [-4.61, 2.21, 37.9], [-4.51, -2.46, 35.8], [-6.76, -1.08, 35.99], [-6.52, 0.66, 34.0], [-4.57, 2.45, 33.63], [-4.61, -3.09, 31.84], [-6.24, -1.12, 32.19], [-9.0, -1.98, 52.04], [-11.22, -0.8, 52.74], [-11.25, 0.73, 50.6], [-9.05, 2.24, 50.48], [-8.98, -2.43, 48.35], [-11.21, -0.91, 48.44], [-11.26, 0.69, 46.31], [-9.05, 2.21, 46.31], [-8.99, -2.46, 44.21], [-11.21, -0.95, 44.21], [-11.26, 0.69, 42.11], [-9.05, 2.21, 42.11], [-8.99, -2.46, 40.0], [-11.21, -0.95, 40.0], [-11.26, 0.69, 37.9], [-9.05, 2.21, 37.9], [-8.98, -2.56, 35.73], [-11.18, -0.98, 35.78], [-11.23, 0.66, 33.68], [-8.89, 1.88, 34.01], [-8.56, -2.14, 31.87], [-10.94, -0.91, 31.45]], "largest_force_eV_per_A": 0.024}, "notes_on_the_results": {"warnings": ["In r²SCAN's narrower gaps the two crystals' bands overlap, so charge that passes between them may make the offsets too small."]}, "run_times": ["structure search with the learned potential PET-MAD and D3 (162 atoms): 273 s on 16 vCPUs (AMD EPYC).", "r²SCAN+rVV10 potentials and edges of a bulk crystal in our DFT code, 2 runs (2 to 12 atoms): 6 to 14 s each on 16 vCPUs (AMD EPYC, Intel Xeon).", "HSE06 band edges of a bulk crystal in our DFT code, 2 runs (2 to 12 atoms): 11 to 31 s each on 16 vCPUs (AMD EPYC, Intel Xeon).", "r²SCAN+rVV10 relaxation of a slab in our DFT code, 3 runs (66 to 162 atoms): 67 to 617 s each on 16 vCPUs (AMD EPYC, Intel Xeon).", "r²SCAN+rVV10 single point of a slab in our DFT code, 3 runs (66 to 162 atoms): 116 to 370 s each on 16 vCPUs (AMD EPYC, Intel Xeon)."]}